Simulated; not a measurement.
{"formula": "GdLu7O12", "space_group": "I2_12_12_1", "property": "Bader charges", "method": {"name": "r²SCAN, with Bader's analysis of the density", "program": "our DFT code", "known_error": "In our tests on over 100 crystals, our DFT code's and VASP's mean charges of an element differed by 0.01 e in the median, and by about 0.3 e at most, in perchlorates, where our DFT code's match a calculation with all the electrons."}, "notes": ["A Bader charge is not an oxidation state: in a salt it's usually smaller, and in an alloy it also counts how the atoms share the space.", "Our own script averages the atoms' charges, and gives any maximum of the density on a bond between two like atoms of a non-metal or metalloid to those atoms.", "The remaining notes are on the crystal's structure and ground state.", "The gap in r²SCAN is typically 20 to 30% too narrow, by our tests.", "r²SCAN can choose the wrong magnetic order, or give one to a crystal that really has none."], "caution": "The crystal's structure or ground state is in some doubt; see the notes after the results.", "values": {"mean_charges_e": {"Gd": 2.11, "Lu": 2.18, "O": -1.45}, "mean_basin_volumes_Å3": {"Gd": 14.9, "Lu": 12.3, "O": 15.1}}, "structure": {"cell": {"a": 10.407, "b": 10.414, "c": 10.423}, "sites": [["Gd", "4c", 0, 0.25, 0.2182], ["Lu", "4a", 0.2847, 0, 0.25], ["Lu", "4a", 0.7811, 0, 0.25], ["Lu", "4b", 0.25, 0.2149, 0], ["Lu", "4b", 0.25, 0.7172, 0], ["Lu", "4c", 0, 0.25, 0.7169], ["Lu", "8d", 0.0015, 0.4995, 0.9973], ["O", "8d", 0.0971, 0.1419, 0.8695], ["O", "8d", 0.1006, 0.362, 0.3739], ["O", "8d", 0.1294, 0.4015, 0.6432], ["O", "8d", 0.1321, 0.0923, 0.1375], ["O", "8d", 0.1409, 0.1303, 0.5978], ["O", "8d", 0.1447, 0.3709, 0.0966]], "relaxed_in": "r²SCAN", "starting_structure": "a guess, made by putting other elements into another crystal's structure, and relaxing or resizing it with learned potentials"}, "ground_state": {"method": "r²SCAN", "program": "our DFT code", "energy_above_hull_meV_per_atom": 5, "magnetic_order": "ferromagnetic", "kind_of_order_is_decided_in_this_method": false}, "notes_on_the_results": {"notes": ["The remaining notes are on the crystal's structure and ground state.", "The magnetic order is undecided, since the lowest states are too close to rank with confidence."]}, "run_times": {"this_property": ["Our DFT code, r²SCAN single point with Bader charges (40 atoms, 72 k-points, spin-polarised): 4.0 min on 16 vCPUs (AMD EPYC)."]}}